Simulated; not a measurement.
{"formula": "Cm3AsSe2", "space_group": "Immm", "property": "magnetic ground state among collinear orders", "method": {"name": "r²SCAN+rVV10", "program": "dft", "known_error": "On compounds of Ce, Yb and the actinides in our tests, it told rightly whether a magnet has a net moment or is an antiferromagnet in 29 of 41, and gave moments to 30 of 43 that have no magnetic order."}, "notes": ["The moments are spins alone, and a site's is that within a sphere whose radius is about 0.4 of its atom's shortest bond.", "A label such as Cm1 counts that element's sites, in the structure's order.", "The values with spin–orbit coupling rest on a further run, with no atom moved and the spins started along c. All the others leave it out.", "Nearly all the compounds of Cm from which the hull is built are copies of like elements' compounds, so a missing competing phase is likelier than usual."], "caution": "Some of these results are doubtful; see the notes after them.", "values": {"magnetic_order": "antiferromagnetic", "kind_of_order_is_decided_in_this_method": true, "net_moment_μB_per_formula_unit": 0.0, "site_moments_μB": {"Cm1": [6.77, -6.77], "Cm2": [6.75, -6.75]}, "with_spin_orbit": {"sizes_of_spin_moments_μB": {"Cm": 6.59}}, "without_it_on_the_same_k_points": {"sizes_of_spin_moments_μB": {"Cm": 6.75}}, "list_of_orders": [{"order": "the ground state's order (spins opposed in none of the Cm2–Cm2 pairs at 4.01 Å, half of the Cm1–Cm2 pairs at 4.11 Å, none at 4.22 Å, all of the Cm2–Cm2 pairs at 5.86 Å and all of the Cm1–Cm2 pairs at 5.92 Å)", "energy_meV_per_magnetic_atom": -68}, {"order": "spins opposed in all of the Cm2–Cm2 pairs at 4.01 Å, half of the Cm1–Cm2 pairs at 4.11 Å, all at 4.22 Å, all of the Cm2–Cm2 pairs at 5.86 Å and all of the Cm1–Cm2 pairs at 5.92 Å", "energy_meV_per_magnetic_atom": -66}, {"order": "spins opposed in none of the Cm2–Cm2 pairs at 4.01 Å, half of the Cm1–Cm2 pairs at 4.11 Å, all at 4.22 Å, all of the Cm2–Cm2 pairs at 5.86 Å and none of the Cm1–Cm2 pairs at 5.92 Å", "energy_meV_per_magnetic_atom": -59}, {"order": "parallel spins", "energy_meV_per_magnetic_atom": 0}]}, "structure": {"cell": {"a": 4.155, "b": 5.858, "c": 12.426}, "sites": [["Cm", "2a", 0, 0, 0], ["Cm", "4i", 0, 0, 0.3388], ["As", "2d", 0.5, 0, 0.5], ["Se", "4j", 0.5, 0, 0.1678]], "relaxed_in": "r²SCAN+rVV10", "starting_structure": "a guess, made by putting other elements into another crystal's structure, with its cell estimated from like compounds, by learned potentials and a fit to DFT's volumes"}, "ground_state": {"method": "r²SCAN+rVV10", "program": "dft", "energy_above_hull_meV_per_atom": 0}, "notes_on_the_results": {"notes": ["By their coarse meshes of k-points, the list's energies can be several meV off.", "Spins are parallel out to 4.01 Å, and opposed in half of the Cm1–Cm2 pairs at 4.11 Å and in all of the Cm1–Cm1 pairs at 4.15 Å. The spins form alternating (110) layers, 3.4 Å apart. The pairs that Se bridges at over 140° are Cm–Se–Cm at 5.86 Å (177°) and 5.91 Å (179°), all opposed.", "This is the lowest state found from 11 collinear starts. The list's distances and energies, per Cm, are from rougher runs with fewer k-points, on the structure relaxed from parallel spins. With the two compared states relaxed and with the full k-points, this state lies 67 meV per Cm below parallel spins. The list leaves out further states, from −50 up.", "In its magnetic order, a distortion strains the crystal by up to 0.3%, which is averaged out in the structure that is given.", "r²SCAN+rVV10 can choose the wrong magnetic order in a metal."]}}